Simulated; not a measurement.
{"formula": "Y2CuN", "space_group": "Cmcm", "property": "magnetic ground state among collinear orders", "method": {"name": "r²SCAN", "program": "dft", "known_error": "On metals with no moment on V to Ni or in an f shell in our tests, it told rightly whether a magnet has a net moment or is an antiferromagnet in 4 of 7, gave moments to 7 of 18 that have no magnetic order, and made weak magnets' moments several times too large. Its competing phases and elements may have used any of our builds. Put on one zero, their energies agreed within 0.13 meV per atom in nine of ten, but about one magnetic run in fifty ended in another state."}, "notes": ["The moments are spins alone, and a site's is that within a sphere whose radius is about 0.4 of its atom's shortest bond.", "A label such as Y2 counts that element's sites, in the structure's order."], "caution": "Some of these results are doubtful; see the notes after them.", "values": {"magnetic_order": "ferromagnetic", "kind_of_order_is_decided_in_this_method": false, "net_moment_μB_per_formula_unit": 0.28, "magnetisation_T": 0.046, "site_moments_μB": {"Y2": 0.04}, "spin_polarisation_at_fermi_level_percent": -47, "list_of_orders": [{"order": "parallel spins", "energy_meV_per_magnetic_atom": 0}, {"order": "no moments", "energy_meV_per_magnetic_atom": 2.7}]}, "structure": {"cell": {"a": 3.509, "b": 16.967, "c": 4.822}, "sites": [["Y", "4c", 0, 0.0911, 0.25], ["Y", "4c", 0, 0.2939, 0.25], ["Cu", "4c", 0, 0.4639, 0.25], ["N", "4c", 0, 0.698, 0.25]], "relaxed_in": "r²SCAN", "starting_structure": "a guess, made by putting other elements into a known structure and scaling its cell"}, "ground_state": {"method": "r²SCAN", "program": "dft", "energy_above_hull_meV_per_atom": 112}, "notes_on_the_results": {"notes": ["By their coarse meshes of k-points, the list's energies can be several meV off.", "The polarisation is averaged over about 0.1 eV, and is negative since it favours the minority spin.", "The magnetic order is undecided, since the lowest states are too close to rank with confidence. The values are for one of them. The pairs that N bridges at over 140° are Y–N–Y at 4.82 Å (173°) and 4.91 Å (177°). DFT often gives a metal weak moments that the real one lacks, so this one's may not be real.", "No state is clearly lower than this one, of those found from seven collinear starts. The list's distances and energies, per Y, are from rougher runs with fewer k-points, on the structure relaxed from parallel spins. With the two compared states relaxed and with the full k-points, the best other state lies 2.6 meV per Y higher. Most of the moment lies outside the spheres of the atoms that count as magnetic, so these energies aren't couplings between those atoms' spins. One rougher run, whose opposed spins are slight within the atomic spheres, ended 0.5 meV per Y below parallel spins, and isn't counted among the other states."]}}